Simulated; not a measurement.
{"formula": "Mn4P3", "space_group": "C2/m", "property": "magnetic ground state among collinear orders", "method": {"name": "r²SCAN", "program": "dft", "known_error": "On metals of V to Ni other than oxides and halides in our tests, it told rightly whether a magnet has a net moment or is an antiferromagnet in 82 of 96, made strong magnets' net moments 14% too large on average, and gave moments to 13 of 22 that have no magnetic order. Its competing phases and elements may have used any of our builds. Put on one zero, their energies agreed within 0.13 meV per atom in nine of ten, but about one magnetic run in fifty ended in another state."}, "notes": ["The moments are spins alone, and a site's is that within a sphere whose radius is about 0.4 of its atom's shortest bond.", "A label such as Mn1 counts that element's sites, in the structure's order.", "Plain r²SCAN's moments in the antiferromagnetic metals that we tested were about right where the measured ones are large, but 1 to 2 μB too high where those are about 2 μB or less. Plain r²SCAN also gives moments, small or large, to many metals that have no magnetic order.", "r²SCAN's large moments on Mn made several metals' volumes over 5% too large in our tests."], "caution": "Some of these results are doubtful; see the notes after them.", "values": {"magnetic_order": "antiferromagnetic", "kind_of_order_is_decided_in_this_method": true, "net_moment_μB_per_formula_unit": 0.0, "site_moments_μB": {"Mn1": [3.01, -3.01], "Mn2": [2.91, -2.91], "Mn3": [3.23, -3.23], "Mn4": [3.17, -3.17], "Mn5": [2.77, -2.77], "P1": [0.04, -0.04], "P2": [0.05, -0.05], "P3": [0.04, -0.04]}, "list_of_orders": [{"order": "spins opposed in none of the Mn3–Mn5 pairs at 2.66 Å, all of the Mn4–Mn4 pairs at 2.80 Å and all of the Mn1–Mn3 pairs at 2.91 Å", "energy_meV_per_magnetic_atom": -44}, {"order": "the ground state's order (spins opposed in none of the Mn3–Mn5 pairs at 2.66 Å, all of the Mn4–Mn4 pairs at 2.80 Å and none of the Mn1–Mn3 pairs at 2.91 Å)", "energy_meV_per_magnetic_atom": -43}, {"order": "spins opposed in all of the Mn3–Mn5 pairs at 2.66 Å, all of the Mn4–Mn4 pairs at 2.80 Å and all of the Mn1–Mn3 pairs at 2.91 Å", "energy_meV_per_magnetic_atom": -24}, {"order": "parallel spins", "energy_meV_per_magnetic_atom": 0}]}, "structure": {"cell": {"a": 12.918, "b": 3.34, "c": 8.953, "beta": 100.11}, "sites": [["Mn", "2a", 0, 0, 0], ["Mn", "2c", 0, 0, 0.5], ["Mn", "4i", 0.2191, 0, 0.1674], ["Mn", "4i", 0.3378, 0, 0.5702], ["Mn", "4i", 0.434, 0, 0.2621], ["P", "4i", 0.0643, 0, 0.2706], ["P", "4i", 0.1755, 0, 0.6473], ["P", "4i", 0.3616, 0, 0.0097]], "relaxed_in": "r²SCAN", "starting_structure": "a guess, made by putting other elements into another crystal's structure, and relaxing or resizing it with learned potentials"}, "ground_state": {"method": "r²SCAN", "program": "dft", "energy_above_hull_meV_per_atom": 2}, "notes_on_the_results": {"notes": ["By their coarse meshes of k-points, the list's energies can be several meV off.", "Spins are parallel out to 2.83 Å, and opposed in all of the Mn4–Mn4 pairs at 2.92 Å and in none of the Mn1–Mn3 pairs at 2.96 Å.", "This is the lowest state found from 69 collinear starts. The list's distances and energies, per Mn, are from rougher runs with fewer k-points, on the structure relaxed from parallel spins. With the two compared states relaxed and with the full k-points, this state lies 70 meV per Mn below parallel spins. The order that is lowest in the list ends 7.6 meV per Mn above this one. The list leaves out further states, from −24 up."]}}